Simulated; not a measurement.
{"series": "Pairs of a vacancy of Zr with a defect on a site of O in monoclinic ZrO2, at the charge -3", "what_changes": "the partner", "about": "These values are gathered from the members' own records, and the series may have further members that aren't given here. A pair of members is compared in the methods that have both. The methods disagree on it if two put it in opposite orders, each by more than any stated margin, and it's otherwise too close to tell if one is within that margin. Signs are counted likewise. A percentage is null where the mean size is within the margin. Agreement between methods doesn't show that they're right.", "quantities": [{"quantity": "the relaxation volume with the Fermi level tied to the valence band's edge, in Å³", "methods_and_checks": ["Plane-wave PAW DFT, from supercells' stresses, with each method on its own lattice. Against measurements, and as a share of their mean size, HSE06 missed the volumes of 12 dopants in Si, Ge, GaAs and diamond by 20% on average, the pressure shifts of 16 levels in Si, Ge, GaAs and InP by 19%, and the traceless dipoles of 6 defects in Si and diamond by 26%, with every clear sign right. Most of those levels' shifts are largely the band's own. No other host was checked, and so no oxide or nitride."], "members": [{"member": "Cl on a site of O", "HSE06": 8.3, "DD-r²SCAN": 10.0, "r²SCAN": 9.9}, {"member": "F on a site of O", "HSE06": 6.2, "DD-r²SCAN": 9.0, "r²SCAN": 8.6}, {"member": "a vacancy of O", "HSE06": 5.2, "DD-r²SCAN": 9.3, "r²SCAN": 8.8}], "agreement": {"margin": 0.7, "all methods": {"on_each_member's_sign": {"agree": 3, "disagree": 0}, "on_each_pair's_order": {"agree": 1, "disagree": 0, "too_close_to_tell": 2}}, "DD-r²SCAN against HSE06": {"on_each_member's_sign": {"agree": 3, "disagree": 0}, "on_each_pair's_order": {"agree": 1, "disagree": 0, "too_close_to_tell": 2}, "mean_difference": 2.87, "mean_absolute_difference_as_percent_of_the_mean_size": 43.7, "mean_absolute_difference_in_changes_between_members_as_percent_of_their_mean_size": 77.4}, "r²SCAN against HSE06": {"on_each_member's_sign": {"agree": 3, "disagree": 0}, "on_each_pair's_order": {"agree": 2, "disagree": 0, "too_close_to_tell": 1}, "mean_difference": 2.53, "mean_absolute_difference_as_percent_of_the_mean_size": 38.6, "mean_absolute_difference_in_changes_between_members_as_percent_of_their_mean_size": 64.5}}}]}